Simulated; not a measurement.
{"material": "P6₃/mmc Zr₂N₂S(0001) on Fd-3m Ge(111)", "family": "junctions of semiconductors and insulators", "design": {"substrate": "Ge", "film": "Zr2N2S", "fit": 1}, "method": "One abrupt interface between two stoichiometric slabs in vacuum, at 0 K, with the film strained to the substrate. Indices are on the axes of each space group's standard setting. Each crystal was relaxed beforehand in r²SCAN+rVV10 in VASP. The learned potential PET-MAD ranked its faces and endings, and with D3 chose the arrangement, and but for magnetic metals and some other magnets set the film's thinning and inner displacements and each slab's far face, which DFT holds as they are. r²SCAN+rVV10 in our DFT code (PAW, 480 eV, dipole correction) relaxed up to 6 Å on each side of the interface, and the same atoms of each slab alone, for up to three pairs of endings. The values are those of the pair with the highest work of separation less the cost of its two cuts, which is the potential's less what the bare slabs gain in DFT. Band edges are those of the unstrained bulk crystals in HSE06, plus any spin–orbit shift from r²SCAN in VASP, lined up by the atoms' potentials in each slab's middle, and followed to the interface along any field there.", "check_against_measurements": {"summary": "The valence offsets were compared with published measurements on 103 pairs, whatever face was measured, and the conduction offsets on 40, many of them derived from measured gaps. They were 0.91 and 0.93 eV off (root mean square). Half of the valence offsets were within 0.38 eV, but 19 missed by over 1 eV, and the worst by 3.9 eV. Sorted afterwards, those with a face that is said to be made neutral by a partly filled plane, or with a warning of a field, did no better than predicting no change, and those with a gap of over 6 eV were about 1.2 eV off. The work and the dipole are unchecked. About a fifth of the library was added after this comparison: most of its magnets, ordered alloys and semimetals, every crystal of over 24 atoms, and those with Pr, Nd or a noble gas.", "properties": {"valence offset": {"bar": "missed, with a mean error in a change of 0.92 eV, against a bar of 0.35 and 1.76 for predicting no change", "least_change_taken_as_resolved": "0.95 eV"}, "conduction offset": {"bar": "missed, with a mean error in a change of 0.70 eV, against a bar of 0.35 and 1.42 for predicting no change", "least_change_taken_as_resolved": "0.95 eV"}}}, "known_limit": "Our DFT code often warns that a k-mesh, which is shifted off Γ, lacks the crystal's symmetry. For 107 bulk crystals with that warning, the HSE06 gaps were within 0.1 eV of VASP's. Its effect on the slabs is untested.", "warnings": ["Nothing tests how far the two crystals would react in time, or whether this interface could be grown. Other faces, endings or oxygen contents can give very different values."], "caution": "Some of these results are doubtful; see the notes after them.", "substrate": {"formula": "Ge", "space_group": "Fd-3m", "lattice_lengths_A": [5.658, 5.658, 5.658], "face": "(111)", "cells_in_the_ending": 1, "outer_planes_before_relaxing": "Ge, Ge at 0.8 Å", "hse06_gap_eV": 0.67, "r2scan_rvv10_gap_without_spin_orbit_coupling_eV": 0.44, "spin_orbit_coupling_included": true, "bare_ionisation_energy_eV": 5.1, "bare_electron_affinity_eV": 4.43}, "film": {"formula": "Zr2N2S", "space_group": "P6_3/mmc", "lattice_lengths_A": [3.612, 3.612, 12.842], "face": "(0001)", "cells_in_the_ending": 1, "outer_planes_before_relaxing": "N, Zr at 0.4 Å, S at 2.3 Å", "on_the_relaxed_bare_face": "each element's outermost atom lies at a depth of 0.0 Å for N, 0.6 Å for Zr and 2.5 Å for S", "note": "The lattice lengths are the unstrained crystal's, and the bare levels the strained film's.", "hse06_gap_eV": 1.43, "r2scan_rvv10_gap_without_spin_orbit_coupling_eV": 0.88, "spin_orbit_coupling_included": true, "bare_ionisation_energy_eV": 5.84, "bare_electron_affinity_eV": 4.41}, "fit": "4 cells of Zr₂N₂S(0001) on 3 of Ge(111), with [2-1-10] along [1-21], in 41.6 Å² and 125 atoms; the film is strained by −4.1% and −4.1% in the plane and +3.3% along its normal", "values": {"valence_offset_eV": -1.09, "conduction_offset_eV": -0.33, "work_of_separation_J_per_m2": 0.82, "shortest_distance_across_A": 2.02, "interface_dipole_eV": -0.35, "alignment": "staggered (type II), with the lower conduction edge in Zr₂N₂S and the higher valence edge in Ge"}, "standard_errors": {"valence_offset_eV": 0.2, "conduction_offset_eV": 0.2, "interface_dipole_eV": 0.2}, "definitions": {"valence_offset_eV": "The film's valence edge less the substrate's.", "conduction_offset_eV": "The film's conduction edge less the substrate's.", "work_of_separation_J_per_m2": "The energy to part the interface into two relaxed slabs, with the film still strained.", "shortest_distance_across_A": "The shortest distance between an atom of the substrate and one of the film.", "interface_dipole_eV": "How far joining raises the film's levels against the substrate's, from where a common vacuum level puts them.", "standard_errors": "Rough allowances for tied endings, a field in a slab, charge in r²SCAN's bands or a semimetal's gap on the k-mesh. They aren't statistical, and leave out the method's own error."}, "search": ["the learned potential PET-MAD, with D3's dispersion, relaxed 32 placings, and has a work of separation of 0.95 J/m² for this one", "Ge ends, before relaxing and in one cell of its face, in Ge, Ge at 0.8 Å", "Zr₂N₂S ends, before relaxing and in one cell of its face, in N, Zr at 0.4 Å, S at 2.3 Å", "the far face of Ge, away from the interface, is capped with hydrogen, which the count of atoms includes"], "other_endings": [], "bonding": "shortest distance across 2.02 Å (N–Ge, the film's atom first); contacts within 1.17 times their covalent radii and 0.7 Å of both atoms' shortest: N–Ge 4.8 per nm² at 2.02–2.11 Å, Zr–Ge 2.4 per nm² at 2.74 Å", "structure": {"cell_A": [[0.0, 6.93, 0.0], [-6.001, -3.465, 0.0], [0.0, 0.0, 64.0]], "symbols": "Ge Ge Ge Ge Ge Ge Ge Ge Ge Ge Ge Ge Ge Ge H Ge Ge Ge Ge Ge Ge Ge Ge Ge Ge Ge Ge Ge Ge H Ge Ge Ge Ge Ge Ge Ge Ge Ge Ge Ge Ge Ge Ge H N Zr S Zr N N Zr S Zr N N Zr S Zr N N Zr S Zr N N Zr S Zr N N Zr S Zr N N Zr S Zr N N Zr S Zr N N Zr S Zr N N Zr S Zr N N Zr S Zr N N Zr S Zr N N Zr S Zr N N Zr S Zr N N Zr S Zr N N Zr S Zr N", "substrate_atoms": 45, "positions_from_the_learned_potential_A": [[-1.99, 1.16, 9.05], [-3.99, 2.31, 9.83], [-3.99, 2.31, 12.28], [-3.99, 0.0, 13.1], [-4.0, 0.0, 15.55], [-2.0, 1.15, 16.36], [-2.0, 1.15, 18.81], [-4.0, 2.31, 19.63], [-4.0, 2.31, 22.08], [-4.0, 0.0, 22.9], [-4.01, 0.02, 25.33], [-2.02, 1.18, 26.17], [-2.05, 1.13, 28.62], [-3.91, 2.53, 29.49], [-1.99, 1.16, 7.51], [-3.99, 4.62, 9.05], [-5.99, -1.15, 9.83], [-5.99, -1.15, 12.28], [-5.99, 3.47, 13.1], [0.0, 0.0, 15.55], [-4.0, -2.31, 16.36], [-4.0, -2.31, 18.81], [-6.0, -1.15, 19.63], [-6.0, -1.15, 22.08], [0.0, 0.0, 22.9], [-0.04, 6.89, 25.35], [-4.04, -2.31, 26.08], [-4.0, -2.21, 28.48], [-0.05, 2.21, 29.5], [-3.99, 4.62, 7.51], [-5.99, 1.16, 9.05], [-1.99, 5.78, 9.83], [-1.99, 5.78, 12.28], [-1.99, 3.47, 13.1], [-2.0, 3.46, 15.55], [-0.0, 4.62, 16.36], [-0.0, 4.62, 18.81], [-2.0, 5.77, 19.63], [-2.0, 5.77, 22.08], [-2.0, 3.46, 22.9], [-1.98, 3.49, 25.36], [-5.97, 1.13, 26.28], [-5.99, 1.19, 28.78], [-2.06, -1.17, 29.48], [-5.99, 1.16, 7.51], [-2.41, 1.66, 56.49], [-3.41, 3.39, 55.88], [-4.41, 1.66, 53.97], [-3.41, 3.39, 52.06], [-2.41, 1.66, 51.56], [-3.41, 3.39, 49.8], [-2.41, 1.66, 49.29], [-4.41, 1.66, 47.36], [-2.41, 1.66, 45.43], [-3.41, 3.39, 44.93], [-2.41, 1.66, 43.17], [-3.41, 3.39, 42.66], [-4.41, 1.66, 40.73], [-3.41, 3.39, 38.8], [-2.41, 1.66, 38.3], [-3.41, 3.39, 36.55], [-2.41, 1.66, 36.07], [-4.38, 1.68, 34.15], [-2.41, 1.63, 32.25], [-3.49, 3.25, 31.4], [-2.41, 5.13, 56.49], [-3.41, -0.07, 55.88], [-4.41, -1.81, 53.97], [-3.41, -0.07, 52.06], [-2.41, 5.12, 51.56], [-3.41, -0.07, 49.8], [-2.41, 5.12, 49.29], [-4.41, -1.81, 47.36], [-2.41, 5.12, 45.43], [-3.41, -0.07, 44.93], [-2.41, 5.12, 43.17], [-3.41, -0.07, 42.66], [-4.41, -1.81, 40.73], [-3.41, -0.07, 38.8], [-2.41, 5.12, 38.3], [-3.41, -0.08, 36.53], [-2.41, 5.12, 36.08], [-4.4, -1.84, 34.08], [-2.41, 5.14, 32.12], [-3.46, -0.01, 31.71], [-5.41, -0.07, 56.49], [-0.41, 5.13, 55.88], [-1.41, 3.39, 53.97], [-0.41, 5.13, 52.06], [-5.41, -0.07, 51.56], [-0.41, 5.12, 49.8], [-5.41, -0.07, 49.29], [-1.41, 3.39, 47.36], [-5.41, -0.07, 45.43], [-0.41, 5.12, 44.93], [-5.41, -0.07, 43.17], [-0.41, 5.12, 42.66], [-1.41, 3.39, 40.73], [-0.41, 5.12, 38.8], [-5.41, -0.07, 38.3], [-0.41, 5.12, 36.53], [-5.41, -0.07, 36.09], [-1.45, 3.37, 34.08], [-5.4, -0.05, 32.37], [-0.34, 5.13, 31.77], [-5.41, 3.39, 56.49], [-0.41, 1.66, 55.88], [-1.41, -0.07, 53.97], [-0.41, 1.66, 52.06], [-5.41, 3.39, 51.56], [-0.41, 1.66, 49.8], [-5.41, 3.39, 49.29], [-1.41, -0.07, 47.36], [-5.41, 3.39, 45.43], [-0.41, 1.66, 44.93], [-5.41, 3.39, 43.17], [-0.41, 1.66, 42.66], [-1.41, -0.07, 40.73], [-0.41, 1.66, 38.8], [-5.41, 3.39, 38.3], [-0.41, 1.66, 36.54], [-5.41, 3.39, 36.08], [-1.42, -0.07, 34.08], [-5.42, 3.37, 32.3], [-0.35, 1.7, 31.43]], "relaxed_positions_A": [[-1.99, 1.16, 9.05], [-3.99, 2.31, 9.83], [-3.99, 2.31, 12.28], [-3.99, 0.0, 13.1], [-4.0, 0.0, 15.55], [-2.0, 1.15, 16.36], [-2.0, 1.15, 18.81], [-4.0, 2.31, 19.63], [-4.0, 2.31, 22.08], [-4.0, 0.0, 22.9], [-4.03, 0.01, 25.33], [-2.03, 1.16, 26.16], [-2.02, 1.09, 28.62], [-3.89, 2.5, 29.47], [-1.99, 1.16, 7.51], [-3.99, 4.62, 9.05], [-5.99, -1.15, 9.83], [-5.99, -1.15, 12.28], [-5.99, 3.47, 13.1], [0.0, 0.0, 15.55], [-4.0, -2.31, 16.36], [-4.0, -2.31, 18.81], [-6.0, -1.15, 19.63], [-6.0, -1.15, 22.08], [0.0, 0.0, 22.9], [-0.05, 6.89, 25.35], [-4.05, -2.32, 26.07], [-3.99, -2.22, 28.48], [-0.03, 2.19, 29.49], [-3.99, 4.62, 7.51], [-5.99, 1.16, 9.05], [-1.99, 5.78, 9.83], [-1.99, 5.78, 12.28], [-1.99, 3.47, 13.1], [-2.0, 3.46, 15.55], [0.0, 4.62, 16.36], [0.0, 4.62, 18.81], [-2.0, 5.77, 19.63], [-2.0, 5.77, 22.08], [-2.0, 3.46, 22.9], [-1.99, 3.48, 25.36], [-5.98, 1.14, 26.27], [-5.96, 1.18, 28.78], [-2.04, -1.21, 29.45], [-5.99, 1.16, 7.51], [-2.4, 1.67, 56.53], [-3.4, 3.4, 55.91], [-4.4, 1.67, 54.01], [-3.4, 3.4, 52.09], [-2.4, 1.67, 51.59], [-3.4, 3.4, 49.84], [-2.4, 1.67, 49.33], [-4.4, 1.67, 47.4], [-2.4, 1.67, 45.47], [-3.4, 3.4, 44.96], [-2.4, 1.67, 43.21], [-3.4, 3.4, 42.7], [-4.4, 1.67, 40.77], [-3.4, 3.4, 38.84], [-2.4, 1.67, 38.33], [-3.4, 3.4, 36.56], [-2.4, 1.67, 36.09], [-4.37, 1.7, 34.14], [-2.39, 1.64, 32.25], [-3.47, 3.26, 31.39], [-2.4, 5.14, 56.53], [-3.4, -0.06, 55.91], [-4.4, -1.8, 54.01], [-3.4, -0.06, 52.09], [-2.4, 5.13, 51.59], [-3.4, -0.06, 49.84], [-2.4, 5.13, 49.33], [-4.4, -1.8, 47.4], [-2.4, 5.13, 45.47], [-3.4, -0.06, 44.96], [-2.4, 5.13, 43.21], [-3.4, -0.07, 42.7], [-4.4, -1.8, 40.77], [-3.4, -0.06, 38.84], [-2.4, 5.13, 38.33], [-3.4, -0.07, 36.55], [-2.4, 5.13, 36.08], [-4.38, -1.82, 34.09], [-2.4, 5.15, 32.11], [-3.44, 0.01, 31.7], [-5.4, -0.06, 56.53], [-0.4, 5.14, 55.91], [-1.4, 3.4, 54.01], [-0.4, 5.13, 52.09], [-5.4, -0.06, 51.59], [-0.4, 5.13, 49.84], [-5.4, -0.06, 49.33], [-1.4, 3.4, 47.4], [-5.4, -0.06, 45.47], [-0.4, 5.13, 44.96], [-5.4, -0.07, 43.21], [-0.4, 5.13, 42.7], [-1.4, 3.4, 40.77], [-0.4, 5.13, 38.84], [-5.4, -0.06, 38.33], [-0.4, 5.13, 36.55], [-5.4, -0.06, 36.09], [-1.43, 3.39, 34.08], [-5.38, -0.02, 32.34], [-0.33, 5.15, 31.75], [-5.4, 3.4, 56.53], [-0.4, 1.67, 55.91], [-1.4, -0.06, 54.01], [-0.4, 1.67, 52.09], [-5.4, 3.4, 51.59], [-0.4, 1.67, 49.84], [-5.4, 3.4, 49.33], [-1.4, -0.06, 47.4], [-5.4, 3.4, 45.47], [-0.4, 1.67, 44.96], [-5.4, 3.4, 43.21], [-0.4, 1.67, 42.7], [-1.4, -0.06, 40.77], [-0.4, 1.67, 38.84], [-5.4, 3.4, 38.33], [-0.4, 1.67, 36.55], [-5.4, 3.4, 36.09], [-1.4, -0.06, 34.1], [-5.41, 3.39, 32.29], [-0.34, 1.7, 31.42]], "largest_force_eV_per_A": 0.018}, "notes_on_the_results": {"warnings": ["Alone, the slab of Ge has states deep in its gap, as a face that isn't fully reconstructed does. Its bare levels, the dipole and the work may therefore be far from a real surface's, and so may the line-up where the crystals hardly bond.", "The slab of Zr₂N₂S carries a field, by which its levels are put 0.14 eV lower at the interface than in its middle. The values are less sure for that.", "In the slab of Zr₂N₂S, the elements' potentials have shifted from the bulk's by amounts that differ by 0.35 eV, and their mean places its edges.", "In r²SCAN's narrower gaps the two crystals' bands overlap, so charge that passes between them may make the offsets too small."]}, "run_times": ["structure search with the learned potential PET-MAD and D3 (125 atoms): 137 s on 16 vCPUs (AMD EPYC).", "r²SCAN+rVV10 potentials and edges of a bulk crystal in our DFT code, 2 runs (2 to 10 atoms): 3 to 8 s each on 16 vCPUs (AMD EPYC).", "HSE06 band edges of a bulk crystal in our DFT code, 2 runs (2 to 10 atoms): 4 to 9 s each on 16 vCPUs (AMD EPYC).", "r²SCAN+rVV10 relaxation of a slab in our DFT code, 3 runs (45 to 125 atoms): 101 to 526 s each on 16 vCPUs (AMD EPYC, Intel Xeon).", "r²SCAN+rVV10 single point of a slab in our DFT code, 3 runs (45 to 125 atoms): 25 to 206 s each on 16 vCPUs (AMD EPYC, Intel Xeon)."]}